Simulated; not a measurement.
{"formula": "Li2Ba2CeS5", "space_group": "C2/m", "property": "Bader charges", "method": {"name": "r²SCAN, with Bader's analysis of the density", "program": "our DFT code", "known_error": "In our tests on over 100 crystals, our DFT code's and VASP's mean charges of an element differed by 0.01 e in the median, and by about 0.3 e at most, in perchlorates, where our DFT code's match a calculation with all the electrons."}, "notes": ["Sites are numbered by element in the order of the structure's list, and are given only where an element's atoms differ by 0.05 e or more.", "A Bader charge is not an oxidation state: in a salt it's usually smaller, and in an alloy it also counts how the atoms share the space.", "Our own script averages the atoms' charges, and gives any maximum of the density on a bond between two like atoms of a non-metal or metalloid to those atoms.", "The remaining notes are on the crystal's structure and ground state.", "r²SCAN leaves the 4f electron of trivalent Ce at the Fermi level, which can make an insulator a metal. A partly filled 4f shell has several states in r²SCAN, and a calculation can end in one that is up to 0.1 eV per atom above the lowest.", "The gap in r²SCAN is typically 20 to 30% too narrow, by our tests."], "caution": "The crystal's structure or ground state is in some doubt; see the notes after the results.", "structure": {"cell": {"a": 13.707, "b": 4.205, "c": 9.71, "beta": 118.17}, "sites": [["Li", "4i", 0.4293, 0, 0.6763], ["Ba", "4i", 0.172, 0, 0.7133], ["Ce", "2a", 0, 0, 0], ["S", "2d", 0, 0.5, 0.5], ["S", "4i", 0.1542, 0, 0.2997], ["S", "4i", 0.3943, 0, 0.065]], "relaxed_in": "r²SCAN", "starting_structure": "a guess, made by putting other elements into another crystal's structure, and relaxing or resizing it with learned potentials"}, "values": {"mean_charges_e": {"Li": 0.88, "Ba": 1.5, "Ce": 1.95, "S": -1.34}, "charges_of_unlike_sites_e": {"S1": -1.51, "S2": -1.33, "S3": -1.27}, "mean_basin_volumes_Å3": {"Li": 3.5, "Ba": 27.0, "Ce": 18.6, "S": 33.4}}, "ground_state": {"method": "r²SCAN", "program": "our DFT code", "energy_above_hull_meV_per_atom": 0, "magnetic_order": "none"}, "notes_on_the_results": {"notes": ["The remaining notes are on the crystal's structure and ground state.", "Its Ce comes out tetravalent, with no moment, which is doubtful in a compound without N, O, F or Cl: in our tests Ce was trivalent in all 30 such compounds that had a gap and a measured structure, though most of their formulas ask for that. So the real crystal, if it exists, may have moments on Ce, and then a narrower gap or none, whatever the method's usual error."]}, "run_times": {"this_property": ["Our DFT code, r²SCAN single point with Bader charges (10 atoms, 144 k-points): 39 s on 4 vCPUs (Intel Xeon)."]}}